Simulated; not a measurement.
{"series": "Thermal ALD from Ir(hfac)(CO)2 and CH3OH", "what_changes": "the film or its face", "about": "These values are gathered from the members' own records, and the series may have further members that aren't given here. A pair of members is compared in the methods that have both. The methods disagree on it if two put it in opposite orders, each by more than any stated margin, and it's otherwise too close to tell if one is within that margin. Signs are counted likewise. A percentage is null where the mean size is within the margin. Agreement between methods doesn't show that they're right.", "quantities": [{"quantity": "the lowest temperature at which one dose of the precursor by itself leaves a C atom a nm² in broken ligands, in K", "methods_and_checks": ["Our own mean-field simulations of thermal ALD on one face of the film, every 25 °C from 50 to 650 °C, with rate constants from plane-wave DFT: rev-vdW-DF2's structures and vibrations, and each functional's single points. Doses are 10 Pa of the precursor for 2 s and 100 Pa of each co-reactant for 10 s. optB88-vdW is close kin to rev-vdW-DF2, and RPBE has no dispersion, which can give a molecule a false barrier to landing. The model has only the film's own surface and buries free carbon only where a quantity says so, so it can miss the decomposition that ends a real window. It assumes that by-products never return, so that an uphill cycle can run, that a dose of Si or B limits itself, and that just one layer of a compound film can react in a cycle, and mixes freely. It also assumes that H and a co-reactant's own species don't crowd the precursor's, though in DFT's layers they do. Many windows rest on that, so a note gives rev-vdW-DF2's value with shared crowding where it differs. Each cycle has its own list of steps, whose choice can change a carbon-bearing precursor's growth hundreds of times, and decide whether there is any. A full layer can jam, since a step's products need their whole size in it, which can give a false lack of growth. Growth can be very sensitive to those sizes: making one residue 7% smaller cut one cycle's a hundredfold, and giving fragments that differ only in H their own sizes, in place of one, moved some onsets by over 200 K, in several functionals alike. Growth counts as the film's where it's near its composition, the precursor doesn't go on depositing with its residues, and no one foreign solid stays favoured, with over one atom a nm² of its foreign elements on the face, through all the doses (in unlimited growth, the precursor's) of the last cycle, or of most of the last ones where they swing. One usually is after some dose, so a real film may be impure. Growth doesn't count as self-limited where a longer dose of the precursor, or of a co-reactant with Al or Zn, was found to raise the deposit steeply, to several layers. All four functionals put every checked deposition from a halide, a carbonyl or RuO4 too far uphill, by about half of its enthalpy's mean size, so a lack of growth, or etching, may be false even where they agree. This model missed our pass mark against published processes (70% of each outcome right, and temperatures within 50 K, better than guessing their median and 75% in order). So did an earlier version, whose cases guided its changes. It ran at its own doses, on flat faces, and is fitted to no case, but wasn't built blind to any. Growth counted, self-limited or not, at any temperature that the paper tried, unless one foreign solid stayed favoured. The figures are rev-vdW-DF2's. Its new cases are too few for a pass. Of 6 processes that grew the metal, it grew it in 3, but all of those are just old cases with one more dose. In 6 that grew an oxide or a nitride, it grew no metal, but nothing else either. For 7 precursors, its temperatures of decomposition were a mean 219 K from the published ones (42% of the absolute temperature; +162 K with its sign), or 120 K (23%; +40 K) if their carbon can become graphite, against 85 K for guessing their median. Many of the published ones are only upper bounds, and one is disputed. On the old cases, which are no test of the changes, it grew the metal in 19 of the 24 that did (RPBE in 4, and rev-vdW-DF2 in 2 if every adsorbate crowds every other), and wrongly in 3 of the 11 that didn't. It was off by 78 K (16%; +58 K) in 18 lowest reported temperatures of growth, against 47 K for guessing, and by 267 K (50%; +255 K) in 8 of decomposition, or 126 K (24%; +37 K) with graphite, against 86 K. Temperatures outside 50 to 650 °C count as those ends, and without graphite 9 of the 15 precursors didn't decompose below 650 °C. Most of the processes that grew the metal burn the ligands of Ru, Rh or Ir, and none confirms the model's growth from a chloride, or of a silicide or an aluminide. The model also missed our pass mark on published processes for Co, Cu, Ni, Pt, W and four nitrides, with no silicide or aluminide among them. They were listed beforehand, but the model was then changed after runs on closely related cycles, and a few weren't calculated. In rev-vdW-DF2 it grew the metal in 13 of 15 that did (7 if every adsorbate crowds every other, and 4 in RPBE), though two of those were only a Cu precursor's own decomposition. The count stayed at 13 until more of nitrogen's steps were added, which made it 14, but that came after these results had been seen, so the gain is no test. It grew the metal in just 2 of 12 more that had been set aside as poorer tests. It grew a conducting nitride in 2 of 10 that did, and only from 450 °C. Of 28 that gave an oxide, another nitride or nothing, it wrongly grew the conductor in 11 (4 with that crowding), and nothing in 14. With O₂ or O₃ as the only co-reactant, all 12 processes of Co, Cu, Ni and W really gave oxides, but it gave the metal in 7. It was off by a mean 122 K (23% of the absolute temperature; +89 K with its sign) in 11 lowest reported temperatures of growth, most of all on the nitrides, against 79 K for guessing their median. In 11 temperatures of decomposition, many only bounds and none on Cu or Ni, it was off by 264 K (51%; +264 K), or 135 K (26%; +84 K) with graphite, against 66 K. Those figures count as 650 °C the 2 that didn't grow below that, and the 7 that didn't decompose (1 with graphite)."], "members": [{"member": "Ir(100)", "note": "Perhaps lower in rev-vdW-DF2, r²SCAN+rVV10, optB88-vdW and RPBE. The precursor's carbon has no sink in the model's main runs, so any that stays shuts the face, and limits the growth by assumption. A lack of deposition by the precursor alone, or a window's upper end, is therefore no sign that it's stable. In the other limit, if its carbon can also become graphite with no barrier, which may be too easy, the precursor alone still stops up to 650 °C in rev-vdW-DF2. Other residues, or fragments that don't reach bare C, can still shut the face, so that is no sign of stability either.", "rev-vdW-DF2": 323.0, "r²SCAN+rVV10": 323.0, "optB88-vdW": 323.0, "RPBE": 323.0}, {"member": "Ir(111)", "note": "None up to 923 K in RPBE. Perhaps lower in rev-vdW-DF2, r²SCAN+rVV10 and optB88-vdW. The precursor's carbon has no sink in the model's main runs, so any that stays shuts the face, and limits the growth by assumption. A lack of deposition by the precursor alone, or a window's upper end, is therefore no sign that it's stable. In the other limit, if its carbon can also become graphite with no barrier, which may be too easy, the precursor alone still stops up to 650 °C in rev-vdW-DF2. Other residues, or fragments that don't reach bare C, can still shut the face, so that is no sign of stability either.", "rev-vdW-DF2": 323.0, "r²SCAN+rVV10": 323.0, "optB88-vdW": 323.0}, {"member": "Ir(211)", "note": "Perhaps lower in rev-vdW-DF2, r²SCAN+rVV10, optB88-vdW and RPBE. In the model all sites are alike, and each fragment and top has the best place that was found, so on this face every site can act as the step's edge, and the terraces have no paths of their own. As the precursor lands, a ligand already lets go of much of its hold on the metal, so its binding includes that, and its first barriers aren't those of the whole molecule. Whether a search finds such a form is partly chance, and can make similar precursors' binding differ by over 2 eV. The precursor's carbon has no sink in the model's main runs, so any that stays shuts the face, and limits the growth by assumption. A lack of deposition by the precursor alone, or a window's upper end, is therefore no sign that it's stable. In the other limit, if its carbon can also become graphite with no barrier, which may be too easy, the precursor alone still stops up to 650 °C in rev-vdW-DF2. Other residues, or fragments that don't reach bare C, can still shut the face, so that is no sign of stability either.", "rev-vdW-DF2": 323.0, "r²SCAN+rVV10": 323.0, "optB88-vdW": 323.0, "RPBE": 323.0}], "agreement": {"margin": 25.0, "all methods but RPBE": {"on_each_member's_sign": {"agree": 3, "disagree": 0}, "on_each_pair's_order": {"agree": 0, "disagree": 0, "too_close_to_tell": 3}}, "all methods": {"on_each_member's_sign": {"agree": 3, "disagree": 0}, "on_each_pair's_order": {"agree": 0, "disagree": 0, "too_close_to_tell": 3}}, "r²SCAN+rVV10 against rev-vdW-DF2": {"on_each_member's_sign": {"agree": 3, "disagree": 0}, "on_each_pair's_order": {"agree": 0, "disagree": 0, "too_close_to_tell": 3}, "mean_difference": 0.0, "mean_absolute_difference_as_percent_of_the_mean_size": 0.0, "mean_absolute_difference_in_changes_between_members_as_percent_of_their_mean_size": null}, "optB88-vdW against rev-vdW-DF2": {"on_each_member's_sign": {"agree": 3, "disagree": 0}, "on_each_pair's_order": {"agree": 0, "disagree": 0, "too_close_to_tell": 3}, "mean_difference": 0.0, "mean_absolute_difference_as_percent_of_the_mean_size": 0.0, "mean_absolute_difference_in_changes_between_members_as_percent_of_their_mean_size": null}, "RPBE against rev-vdW-DF2": {"on_each_member's_sign": {"agree": 2, "disagree": 0}, "on_each_pair's_order": {"agree": 0, "disagree": 0, "too_close_to_tell": 1}, "mean_difference": 0.0, "mean_absolute_difference_as_percent_of_the_mean_size": 0.0, "mean_absolute_difference_in_changes_between_members_as_percent_of_their_mean_size": null}}}, {"quantity": "the width of the film's window of self-limited growth up to 400 °C, in K (25 for each temperature in it)", "methods_and_checks": ["Our own mean-field simulations of thermal ALD on one face of the film, every 25 °C from 50 to 650 °C, with rate constants from plane-wave DFT: rev-vdW-DF2's structures and vibrations, and each functional's single points. Doses are 10 Pa of the precursor for 2 s and 100 Pa of each co-reactant for 10 s. optB88-vdW is close kin to rev-vdW-DF2, and RPBE has no dispersion, which can give a molecule a false barrier to landing. The model has only the film's own surface and buries free carbon only where a quantity says so, so it can miss the decomposition that ends a real window. It assumes that by-products never return, so that an uphill cycle can run, that a dose of Si or B limits itself, and that just one layer of a compound film can react in a cycle, and mixes freely. It also assumes that H and a co-reactant's own species don't crowd the precursor's, though in DFT's layers they do. Many windows rest on that, so a note gives rev-vdW-DF2's value with shared crowding where it differs. Each cycle has its own list of steps, whose choice can change a carbon-bearing precursor's growth hundreds of times, and decide whether there is any. A full layer can jam, since a step's products need their whole size in it, which can give a false lack of growth. Growth can be very sensitive to those sizes: making one residue 7% smaller cut one cycle's a hundredfold, and giving fragments that differ only in H their own sizes, in place of one, moved some onsets by over 200 K, in several functionals alike. Growth counts as the film's where it's near its composition, the precursor doesn't go on depositing with its residues, and no one foreign solid stays favoured, with over one atom a nm² of its foreign elements on the face, through all the doses (in unlimited growth, the precursor's) of the last cycle, or of most of the last ones where they swing. One usually is after some dose, so a real film may be impure. Growth doesn't count as self-limited where a longer dose of the precursor, or of a co-reactant with Al or Zn, was found to raise the deposit steeply, to several layers. All four functionals put every checked deposition from a halide, a carbonyl or RuO4 too far uphill, by about half of its enthalpy's mean size, so a lack of growth, or etching, may be false even where they agree. This model missed our pass mark against published processes (70% of each outcome right, and temperatures within 50 K, better than guessing their median and 75% in order). So did an earlier version, whose cases guided its changes. It ran at its own doses, on flat faces, and is fitted to no case, but wasn't built blind to any. Growth counted, self-limited or not, at any temperature that the paper tried, unless one foreign solid stayed favoured. The figures are rev-vdW-DF2's. Its new cases are too few for a pass. Of 6 processes that grew the metal, it grew it in 3, but all of those are just old cases with one more dose. In 6 that grew an oxide or a nitride, it grew no metal, but nothing else either. For 7 precursors, its temperatures of decomposition were a mean 219 K from the published ones (42% of the absolute temperature; +162 K with its sign), or 120 K (23%; +40 K) if their carbon can become graphite, against 85 K for guessing their median. Many of the published ones are only upper bounds, and one is disputed. On the old cases, which are no test of the changes, it grew the metal in 19 of the 24 that did (RPBE in 4, and rev-vdW-DF2 in 2 if every adsorbate crowds every other), and wrongly in 3 of the 11 that didn't. It was off by 78 K (16%; +58 K) in 18 lowest reported temperatures of growth, against 47 K for guessing, and by 267 K (50%; +255 K) in 8 of decomposition, or 126 K (24%; +37 K) with graphite, against 86 K. Temperatures outside 50 to 650 °C count as those ends, and without graphite 9 of the 15 precursors didn't decompose below 650 °C. Most of the processes that grew the metal burn the ligands of Ru, Rh or Ir, and none confirms the model's growth from a chloride, or of a silicide or an aluminide. The model also missed our pass mark on published processes for Co, Cu, Ni, Pt, W and four nitrides, with no silicide or aluminide among them. They were listed beforehand, but the model was then changed after runs on closely related cycles, and a few weren't calculated. In rev-vdW-DF2 it grew the metal in 13 of 15 that did (7 if every adsorbate crowds every other, and 4 in RPBE), though two of those were only a Cu precursor's own decomposition. The count stayed at 13 until more of nitrogen's steps were added, which made it 14, but that came after these results had been seen, so the gain is no test. It grew the metal in just 2 of 12 more that had been set aside as poorer tests. It grew a conducting nitride in 2 of 10 that did, and only from 450 °C. Of 28 that gave an oxide, another nitride or nothing, it wrongly grew the conductor in 11 (4 with that crowding), and nothing in 14. With O₂ or O₃ as the only co-reactant, all 12 processes of Co, Cu, Ni and W really gave oxides, but it gave the metal in 7. It was off by a mean 122 K (23% of the absolute temperature; +89 K with its sign) in 11 lowest reported temperatures of growth, most of all on the nitrides, against 79 K for guessing their median. In 11 temperatures of decomposition, many only bounds and none on Cu or Ni, it was off by 264 K (51%; +264 K), or 135 K (26%; +84 K) with graphite, against 66 K. Those figures count as 650 °C the 2 that didn't grow below that, and the 7 that didn't decompose (1 with graphite)."], "members": [{"member": "Ir(100)", "note": "The precursor's carbon has no sink in the model's main runs, so any that stays shuts the face, and limits the growth by assumption. A lack of deposition by the precursor alone, or a window's upper end, is therefore no sign that it's stable. In the other limit, if its carbon can also become graphite with no barrier, which may be too easy, the precursor alone still stops up to 650 °C in rev-vdW-DF2. Other residues, or fragments that don't reach bare C, can still shut the face, so that is no sign of stability either.", "rev-vdW-DF2": 0.0, "r²SCAN+rVV10": 0.0, "optB88-vdW": 0.0, "RPBE": 0.0}, {"member": "Ir(111)", "note": "The precursor's carbon has no sink in the model's main runs, so any that stays shuts the face, and limits the growth by assumption. A lack of deposition by the precursor alone, or a window's upper end, is therefore no sign that it's stable. In the other limit, if its carbon can also become graphite with no barrier, which may be too easy, the precursor alone still stops up to 650 °C in rev-vdW-DF2. Other residues, or fragments that don't reach bare C, can still shut the face, so that is no sign of stability either.", "rev-vdW-DF2": 0.0, "r²SCAN+rVV10": 0.0, "optB88-vdW": 0.0, "RPBE": 0.0}, {"member": "Ir(211)", "note": "In the model all sites are alike, and each fragment and top has the best place that was found, so on this face every site can act as the step's edge, and the terraces have no paths of their own. As the precursor lands, a ligand already lets go of much of its hold on the metal, so its binding includes that, and its first barriers aren't those of the whole molecule. Whether a search finds such a form is partly chance, and can make similar precursors' binding differ by over 2 eV. The precursor's carbon has no sink in the model's main runs, so any that stays shuts the face, and limits the growth by assumption. A lack of deposition by the precursor alone, or a window's upper end, is therefore no sign that it's stable. In the other limit, if its carbon can also become graphite with no barrier, which may be too easy, the precursor alone still stops up to 650 °C in rev-vdW-DF2. Other residues, or fragments that don't reach bare C, can still shut the face, so that is no sign of stability either.", "rev-vdW-DF2": 0.0, "r²SCAN+rVV10": 0.0, "optB88-vdW": 0.0, "RPBE": 0.0}], "agreement": {"margin": 25.0, "all methods but RPBE": {"on_each_member's_sign": {"agree": 0, "disagree": 0, "too_close_to_tell": 3}, "on_each_pair's_order": {"agree": 0, "disagree": 0, "too_close_to_tell": 3}}, "all methods": {"on_each_member's_sign": {"agree": 0, "disagree": 0, "too_close_to_tell": 3}, "on_each_pair's_order": {"agree": 0, "disagree": 0, "too_close_to_tell": 3}}, "r²SCAN+rVV10 against rev-vdW-DF2": {"on_each_member's_sign": {"agree": 0, "disagree": 0, "too_close_to_tell": 3}, "on_each_pair's_order": {"agree": 0, "disagree": 0, "too_close_to_tell": 3}, "mean_difference": 0.0, "mean_absolute_difference_as_percent_of_the_mean_size": null, "mean_absolute_difference_in_changes_between_members_as_percent_of_their_mean_size": null}, "optB88-vdW against rev-vdW-DF2": {"on_each_member's_sign": {"agree": 0, "disagree": 0, "too_close_to_tell": 3}, "on_each_pair's_order": {"agree": 0, "disagree": 0, "too_close_to_tell": 3}, "mean_difference": 0.0, "mean_absolute_difference_as_percent_of_the_mean_size": null, "mean_absolute_difference_in_changes_between_members_as_percent_of_their_mean_size": null}, "RPBE against rev-vdW-DF2": {"on_each_member's_sign": {"agree": 0, "disagree": 0, "too_close_to_tell": 3}, "on_each_pair's_order": {"agree": 0, "disagree": 0, "too_close_to_tell": 3}, "mean_difference": 0.0, "mean_absolute_difference_as_percent_of_the_mean_size": null, "mean_absolute_difference_in_changes_between_members_as_percent_of_their_mean_size": null}}}]}